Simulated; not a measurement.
{"material": "R-3 ZnTiO₃(0001) on Pnma SrCaSi(100)", "family": "junctions of semiconductors and insulators", "design": {"substrate": "SrCaSi", "film": "ZnTiO3", "fit": 1}, "method": "One abrupt interface between two stoichiometric slabs in vacuum, at 0 K, with the film strained to the substrate. Indices are on the axes of each space group's standard setting. Each crystal was relaxed beforehand in r²SCAN+rVV10 in VASP. The learned potential PET-MAD ranked its faces and endings, and with D3 chose the arrangement, and but for magnetic metals and some other magnets set the film's thinning and inner displacements and each slab's far face, which DFT holds as they are. r²SCAN+rVV10 in our DFT code (PAW, 480 eV, dipole correction) relaxed up to 6 Å on each side of the interface, and the same atoms of each slab alone, for up to three pairs of endings. The values are those of the pair with the highest work of separation less the cost of its two cuts, which is the potential's less what the bare slabs gain in DFT. Band edges are those of the unstrained bulk crystals in HSE06, plus any spin–orbit shift from r²SCAN in VASP, lined up by the atoms' potentials in each slab's middle, and followed to the interface along any field there.", "check_against_measurements": {"summary": "The valence offsets were compared with published measurements on 103 pairs, whatever face was measured, and the conduction offsets on 40, many of them derived from measured gaps. They were 0.91 and 0.93 eV off (root mean square). Half of the valence offsets were within 0.38 eV, but 19 missed by over 1 eV, and the worst by 3.9 eV. Sorted afterwards, those with a face that is said to be made neutral by a partly filled plane, or with a warning of a field, did no better than predicting no change, and those with a gap of over 6 eV were about 1.2 eV off. The work and the dipole are unchecked. About a fifth of the library was added after this comparison: most of its magnets, ordered alloys and semimetals, every crystal of over 24 atoms, and those with Pr, Nd or a noble gas.", "properties": {"valence offset": {"bar": "missed, with a mean error in a change of 0.92 eV, against a bar of 0.35 and 1.76 for predicting no change", "least_change_taken_as_resolved": "0.95 eV"}, "conduction offset": {"bar": "missed, with a mean error in a change of 0.70 eV, against a bar of 0.35 and 1.42 for predicting no change", "least_change_taken_as_resolved": "0.95 eV"}}}, "known_limit": "Our DFT code often warns that a k-mesh, which is shifted off Γ, lacks the crystal's symmetry. For 107 bulk crystals with that warning, the HSE06 gaps were within 0.1 eV of VASP's. Its effect on the slabs is untested.", "warnings": ["Nothing tests how far the two crystals would react in time, or whether this interface could be grown. Other faces, endings or oxygen contents can give very different values."], "substrate": {"formula": "SrCaSi", "space_group": "Pnma", "lattice_lengths_A": [8.066, 4.911, 9.105], "face": "(100)", "cells_in_the_ending": 1, "outer_planes_before_relaxing": "Sr, Ca at 1.0 Å, Si₂ at 1.8 Å, Ca at 2.7 Å", "on_the_relaxed_bare_face": "each element's outermost atom lies at a depth of 0.0 Å for Sr, 0.6 Å for Ca and 1.3 Å for Si", "hse06_gap_eV": 0.84, "r2scan_rvv10_gap_without_spin_orbit_coupling_eV": 0.67, "spin_orbit_coupling_included": true, "bare_ionisation_energy_eV": 2.45, "bare_electron_affinity_eV": 1.61}, "film": {"formula": "ZnTiO3", "space_group": "R-3", "lattice_lengths_A": [5.069, 5.069, 13.822], "face": "(0001)", "cells_in_the_ending": 1, "outer_planes_before_relaxing": "Zn, O₃ at 0.8 Å, Ti at 1.6 Å, Ti at 2.2 Å", "on_the_relaxed_bare_face": "each element's outermost atom lies at a depth of 0.0 Å for Zn, 0.2 Å for O and 1.0 Å for Ti", "note": "The lattice lengths are the unstrained crystal's, and the bare levels the strained film's.", "hse06_gap_eV": 4.76, "r2scan_rvv10_gap_without_spin_orbit_coupling_eV": 3.45, "spin_orbit_coupling_included": true, "bare_ionisation_energy_eV": 7.46, "bare_electron_affinity_eV": 2.7}, "fit": "2 cells of ZnTiO₃(0001) on 1 of SrCaSi(100), with [1-210] along [010], in 44.7 Å² and 116 atoms; the film is strained by +3.7% and −3.1% in the plane and +0.0% along its normal", "values": {"valence_offset_eV": -3.44, "conduction_offset_eV": 0.48, "work_of_separation_J_per_m2": 2.31, "shortest_distance_across_A": 2.39, "interface_dipole_eV": 1.57, "alignment": "straddling (type I), with the lower conduction edge in SrCaSi and the higher valence edge in SrCaSi"}, "standard_errors": {}, "definitions": {"valence_offset_eV": "The film's valence edge less the substrate's.", "conduction_offset_eV": "The film's conduction edge less the substrate's.", "work_of_separation_J_per_m2": "The energy to part the interface into two relaxed slabs, with the film still strained.", "shortest_distance_across_A": "The shortest distance between an atom of the substrate and one of the film.", "interface_dipole_eV": "How far joining raises the film's levels against the substrate's, from where a common vacuum level puts them."}, "search": ["the learned potential PET-MAD, with D3's dispersion, relaxed 32 placings, and has a work of separation of 2.36 J/m² for this one", "SrCaSi ends, before relaxing and in one cell of its face, in Sr, Ca at 1.0 Å, Si₂ at 1.8 Å, Ca at 2.7 Å", "ZnTiO₃ ends, before relaxing and in one cell of its face, in Zn, O₃ at 0.8 Å, Ti at 1.6 Å, Ti at 2.2 Å"], "other_endings": [], "bonding": "shortest distance across 2.39 Å (O–Ca, the film's atom first); contacts within 1.17 times their covalent radii and 0.7 Å of both atoms' shortest: O–Ca 6.7 per nm² at 2.39–2.74 Å, O–Sr 6.7 per nm² at 2.39–2.55 Å, Zn–Si 4.5 per nm² at 2.42–2.46 Å, Zn–Ca 2.2 per nm² at 2.93 Å, Ti–Ca 2.2 per nm² at 3.02 Å, Zn–Sr 2.2 per nm² at 3.06 Å", "structure": {"cell_A": [[4.911, 0.0, 0.0], [0.0, 9.105, 0.0], [0.0, 0.0, 56.0]], "symbols": "Sr Ca Si Si Ca Sr Sr Ca Si Si Ca Sr Sr Ca Si Si Ca Sr Sr Ca Si Si Ca Sr Sr Ca Si Si Ca Sr Sr Ca Si Si Ca Sr Zn O O O Ti Ti O O O Zn Zn O O O Ti Ti O O O Zn Zn O O O Ti Ti O O O Zn Zn O O O Ti Ti O O O Zn Zn O O O Ti Ti O O O Zn Zn O O O Ti Ti O O O Zn Zn O O O Ti Ti O O O Zn Zn O O O Ti Ti O O O Zn", "substrate_atoms": 36, "positions_from_the_learned_potential_A": [[1.23, 7.4, 7.44], [1.22, 3.65, 8.07], [3.68, 5.57, 8.69], [1.23, 0.95, 9.26], [3.68, 8.55, 9.84], [3.68, 2.92, 10.79], [1.23, 6.2, 11.17], [1.23, 0.66, 12.25], [3.68, 8.14, 12.88], [1.23, 3.59, 13.16], [3.68, 5.23, 13.84], [3.68, 1.63, 14.86], [1.23, 7.47, 15.21], [1.23, 3.88, 16.23], [3.68, 5.52, 16.92], [1.23, 0.97, 17.19], [3.68, 8.43, 17.88], [3.68, 2.92, 18.9], [1.23, 6.19, 19.24], [1.23, 0.67, 20.26], [3.68, 8.14, 20.95], [1.23, 3.59, 21.22], [3.68, 5.23, 21.91], [3.68, 1.63, 22.93], [1.23, 7.47, 23.28], [1.23, 3.88, 24.29], [3.68, 5.52, 24.98], [1.23, 0.97, 25.26], [3.68, 8.43, 25.96], [3.69, 2.96, 26.92], [1.24, 6.17, 27.36], [1.23, 0.53, 28.35], [3.68, 8.1, 28.92], [1.23, 3.58, 29.08], [3.75, 5.43, 30.37], [3.7, 2.01, 30.51], [3.7, 8.55, 48.56], [1.84, 8.58, 48.32], [1.99, 2.29, 48.32], [4.53, 1.09, 48.35], [3.63, 2.49, 47.51], [1.15, 0.91, 47.02], [2.89, 3.93, 46.2], [2.79, 1.08, 46.15], [0.22, 2.33, 46.12], [3.58, 8.5, 45.3], [3.68, 2.31, 44.56], [1.89, 2.38, 43.71], [4.47, 0.61, 43.73], [2.14, 8.49, 43.75], [1.21, 0.82, 42.91], [3.64, 8.35, 42.35], [0.5, 2.25, 41.56], [0.38, 8.56, 41.54], [2.71, 0.68, 41.52], [3.62, 2.33, 40.71], [1.23, 0.77, 39.95], [4.35, 0.86, 39.1], [4.47, 3.65, 39.12], [2.14, 2.42, 39.14], [3.66, 8.41, 38.3], [3.64, 2.28, 37.75], [2.96, 0.73, 36.95], [0.38, 2.49, 36.93], [2.71, 3.71, 36.91], [1.16, 0.79, 36.18], [3.72, 8.22, 35.33], [1.97, 8.24, 34.4], [2.1, 2.01, 34.52], [4.66, 0.76, 34.57], [3.74, 2.17, 33.71], [1.25, 0.58, 33.19], [3.07, 3.66, 32.29], [2.91, 0.74, 32.35], [0.37, 2.05, 32.36], [3.63, 8.18, 31.39], [1.24, 3.99, 48.56], [4.29, 4.02, 48.32], [4.45, 6.84, 48.32], [2.08, 5.65, 48.35], [1.17, 7.04, 47.51], [3.6, 5.46, 47.02], [0.43, 8.48, 46.2], [0.33, 5.64, 46.15], [2.68, 6.89, 46.12], [1.13, 3.95, 45.3], [1.23, 6.86, 44.56], [4.35, 6.93, 43.71], [2.01, 5.17, 43.73], [4.6, 3.94, 43.75], [3.66, 5.37, 42.91], [1.18, 3.8, 42.35], [2.96, 6.8, 41.56], [2.83, 4.01, 41.54], [0.25, 5.23, 41.52], [1.16, 6.88, 40.71], [3.69, 5.33, 39.95], [1.89, 5.41, 39.1], [2.01, 8.2, 39.12], [4.6, 6.98, 39.14], [1.21, 3.86, 38.3], [1.18, 6.83, 37.75], [0.5, 5.28, 36.95], [2.83, 7.04, 36.93], [0.25, 8.27, 36.91], [3.6, 5.36, 36.23], [1.29, 3.71, 35.36], [4.41, 3.72, 34.52], [4.56, 6.55, 34.48], [2.16, 5.33, 34.51], [1.26, 6.77, 33.46], [3.71, 5.16, 33.38], [0.49, 8.22, 32.33], [0.34, 5.35, 32.26], [2.83, 6.51, 32.24], [1.23, 3.73, 31.52]], "relaxed_positions_A": [[1.23, 7.4, 7.44], [1.22, 3.65, 8.07], [3.68, 5.57, 8.69], [1.23, 0.95, 9.26], [3.68, 8.55, 9.84], [3.68, 2.92, 10.79], [1.23, 6.2, 11.17], [1.23, 0.66, 12.25], [3.68, 8.14, 12.88], [1.23, 3.59, 13.16], [3.68, 5.23, 13.84], [3.68, 1.63, 14.86], [1.23, 7.47, 15.21], [1.23, 3.88, 16.23], [3.68, 5.52, 16.92], [1.23, 0.97, 17.19], [3.68, 8.43, 17.88], [3.68, 2.92, 18.9], [1.23, 6.19, 19.24], [1.23, 0.67, 20.26], [3.68, 8.14, 20.95], [1.23, 3.59, 21.22], [3.68, 5.23, 21.91], [3.68, 1.63, 22.93], [1.23, 7.47, 23.28], [1.23, 3.88, 24.29], [3.68, 5.52, 24.98], [1.23, 0.97, 25.26], [3.68, 8.42, 25.96], [3.69, 2.97, 26.91], [1.24, 6.18, 27.4], [1.23, 0.55, 28.31], [3.68, 8.1, 28.94], [1.23, 3.55, 29.12], [3.75, 5.41, 30.36], [3.7, 1.96, 30.5], [3.7, 8.53, 48.6], [1.84, 8.56, 48.36], [1.99, 2.27, 48.36], [4.54, 1.07, 48.39], [3.63, 2.47, 47.55], [1.15, 0.89, 47.06], [2.89, 3.91, 46.24], [2.79, 1.06, 46.19], [0.23, 2.31, 46.16], [3.59, 8.48, 45.34], [3.69, 2.29, 44.6], [1.9, 2.36, 43.75], [4.47, 0.59, 43.77], [2.14, 8.47, 43.79], [1.21, 0.8, 42.95], [3.64, 8.33, 42.39], [0.5, 2.23, 41.6], [0.38, 8.54, 41.58], [2.71, 0.66, 41.56], [3.62, 2.31, 40.75], [1.24, 0.75, 39.99], [4.35, 0.84, 39.14], [4.47, 3.63, 39.16], [2.14, 2.4, 39.18], [3.67, 8.39, 38.34], [3.64, 2.26, 37.78], [2.96, 0.71, 36.99], [0.38, 2.47, 36.97], [2.71, 3.69, 36.95], [1.17, 0.77, 36.17], [3.73, 8.19, 35.33], [1.96, 8.23, 34.45], [2.09, 1.97, 34.56], [4.66, 0.74, 34.61], [3.74, 2.14, 33.73], [1.25, 0.55, 33.22], [3.07, 3.63, 32.32], [2.9, 0.73, 32.38], [0.36, 2.01, 32.4], [3.62, 8.15, 31.4], [1.25, 3.97, 48.6], [4.3, 4.0, 48.36], [4.45, 6.82, 48.36], [2.08, 5.63, 48.39], [1.18, 7.02, 47.55], [3.61, 5.44, 47.06], [0.44, 8.46, 46.24], [0.34, 5.62, 46.19], [2.68, 6.87, 46.16], [1.13, 3.93, 45.34], [1.23, 6.84, 44.6], [4.35, 6.91, 43.75], [2.02, 5.15, 43.77], [4.6, 3.92, 43.79], [3.67, 5.35, 42.95], [1.19, 3.78, 42.39], [2.96, 6.78, 41.6], [2.84, 3.99, 41.58], [0.26, 5.21, 41.56], [1.17, 6.86, 40.75], [3.69, 5.31, 39.99], [1.9, 5.39, 39.14], [2.02, 8.18, 39.16], [4.6, 6.96, 39.18], [1.21, 3.84, 38.34], [1.19, 6.81, 37.78], [0.5, 5.26, 36.99], [2.84, 7.02, 36.97], [0.26, 8.25, 36.95], [3.61, 5.34, 36.2], [1.29, 3.68, 35.36], [4.4, 3.7, 34.55], [4.55, 6.51, 34.53], [2.16, 5.31, 34.56], [1.24, 6.74, 33.5], [3.7, 5.13, 33.36], [0.49, 8.18, 32.39], [0.34, 5.33, 32.3], [2.81, 6.48, 32.28], [1.23, 3.7, 31.53]], "largest_force_eV_per_A": 0.044}, "run_times": ["structure search with the learned potential PET-MAD and D3 (116 atoms): 263 s on 16 vCPUs (AMD EPYC).", "r²SCAN+rVV10 potentials and edges of a bulk crystal in our DFT code, 2 runs (10 to 12 atoms): 6 to 10 s each on 16 vCPUs (AMD EPYC).", "HSE06 band edges of a bulk crystal in our DFT code, 2 runs (10 to 12 atoms): 9 to 10 s each on 16 vCPUs (AMD EPYC).", "r²SCAN+rVV10 relaxation of a slab in our DFT code, 3 runs (36 to 116 atoms): 53 to 264 s each on 16 vCPUs (AMD EPYC, Intel Xeon).", "r²SCAN+rVV10 single point of a slab in our DFT code, 3 runs (36 to 116 atoms): 24 to 292 s each on 16 vCPUs (AMD EPYC)."]}